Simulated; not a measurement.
{"series": "Reactions of NbH3Cp2 in the gas: exchange at Nb–H", "what_changes": "the other molecule", "about": "These values are gathered from the members' own records, and the series may have further members that aren't given here. A pair of members is compared in the methods that have both. The methods disagree on it if two put it in opposite orders, each by more than any stated margin, and it's otherwise too close to tell if one is within that margin. Signs are counted likewise. A percentage is null where the mean size is within the margin. Agreement between methods doesn't show that they're right.", "quantities": [{"quantity": "the reaction's enthalpy at 298 K, in kJ/mol", "methods_and_checks": ["Single points in def2-TZVPD in PySCF, on ωB97X-D3(BJ) structures (or in a few cases ωB97X-V's) that the learned potential OrbMol-v2 proposed, with harmonic thermal terms. Each is one reaction of free molecules in the gas, which was listed by rule, and the pair may react faster in another way. Against measurements on small molecules, ωB97M-V missed three of our five marks. Its reaction enthalpies are off by 7 kJ/mol on average (8%) in 27 cases with no transition metal, which passed, and by 20 (24%) in 14 with one, which missed. Its 16 rates of abstraction are off threefold on average, which passed. Its 12 other rates are off twentyfold, and their changes between like cases by 106%, which missed. The worst are its only two of transition metals: Ti(NMe2)4 with NH3 is ten million times too slow, for no known reason, and Fe(CO)4 with H2, which changes spin, 20,000 times too fast. Its 20 activation energies are off by 7 kJ/mol (42%), which missed. In that order CCSD(T), which lacks that Ti case, is off by 6%, 16%, elevenfold, eightfold and 21%. Four more cases have no calculated rate. Nearly all the rates are of silanes and germanes, and none is of Mo, W, Ru, Rh or Ir, nor of an exchange between centres, a silylation, an addition to an oxo or a transfer of O."], "members": [{"member": "NbH3Cp2 + Al(CH3)3 → NbH2(CH3)Cp2 + AlH(CH3)2 (Cp is cyclopentadienyl, C5H5)", "ωB97M-V": 74.8, "PW6B95-D3(BJ)": 71.8, "PBE0-D3(BJ)": 77.3, "r²SCAN-D4": 76.1}, {"member": "NbH3Cp2 + AlCl3 → NbH2Cp2Cl + AlHCl2 (Cp is cyclopentadienyl, C5H5)", "note": "Its own record has doubts.", "ωB97M-V": 66.3, "PW6B95-D3(BJ)": 61.7, "PBE0-D3(BJ)": 66.3, "r²SCAN-D4": 69.1}, {"member": "NbH3Cp2 + CH3OH → NbH2(CH3O)Cp2 + H2 (Cp is cyclopentadienyl, C5H5)", "ωB97M-V": -0.2, "PW6B95-D3(BJ)": -5.6, "PBE0-D3(BJ)": 4.1, "r²SCAN-D4": -16.8}, {"member": "NbH3Cp2 + HCOOH → NbH2(HCOO)Cp2 + H2 (Cp is cyclopentadienyl, C5H5)", "ωB97M-V": -43.7, "PW6B95-D3(BJ)": -48.7, "PBE0-D3(BJ)": -34.0, "r²SCAN-D4": -51.5}, {"member": "NbH3Cp2 + HCl → NbH2Cp2Cl + H2 (Cp is cyclopentadienyl, C5H5)", "ωB97M-V": -65.7, "PW6B95-D3(BJ)": -72.8, "PBE0-D3(BJ)": -64.9, "r²SCAN-D4": -72.1}, {"member": "NbH3Cp2 + HI → NbH2Cp2I + H2 (Cp is cyclopentadienyl, C5H5)", "ωB97M-V": -89.9, "PW6B95-D3(BJ)": -102.6, "PBE0-D3(BJ)": -96.2, "r²SCAN-D4": -93.4}, {"member": "NbH3Cp2 + N2H4 → NbH2(NH2NH)Cp2 + H2 (Cp is cyclopentadienyl, C5H5)", "note": "Its own record has doubts.", "ωB97M-V": 33.9, "PW6B95-D3(BJ)": 28.7, "PBE0-D3(BJ)": 37.0, "r²SCAN-D4": 20.6}, {"member": "NbH3Cp2 + Si2H6 → NbH2(SiH3)Cp2 + SiH4 (Cp is cyclopentadienyl, C5H5)", "ωB97M-V": -49.6, "PW6B95-D3(BJ)": -52.4, "PBE0-D3(BJ)": -44.9, "r²SCAN-D4": -38.0}, {"member": "NbH3Cp2 + SiH2Cl2 → NbH2Cp2Cl + SiH3Cl (Cp is cyclopentadienyl, C5H5)", "note": "Its own record has doubts.", "ωB97M-V": 16.5, "PW6B95-D3(BJ)": 10.9, "PBE0-D3(BJ)": 16.0, "r²SCAN-D4": 15.7}, {"member": "NbH3Cp2 + SiH3N(CH3)2 → NbH2(N(CH3)2)Cp2 + SiH4 (Cp is cyclopentadienyl, C5H5)", "ωB97M-V": 77.9, "PW6B95-D3(BJ)": 69.9, "PBE0-D3(BJ)": 75.9, "r²SCAN-D4": 68.4}, {"member": "NbH3Cp2 + SiH4 → NbH2(SiH3)Cp2 + H2 (Cp is cyclopentadienyl, C5H5)", "note": "Its own record has doubts.", "ωB97M-V": -31.2, "PW6B95-D3(BJ)": -41.6, "PBE0-D3(BJ)": -40.1, "r²SCAN-D4": -31.5}, {"member": "NbH3Cp2 + Zn(C2H5)2 → NbH2(C2H5)Cp2 + ZnH(C2H5) (Cp is cyclopentadienyl, C5H5)", "ωB97M-V": 45.5, "PW6B95-D3(BJ)": 44.0, "PBE0-D3(BJ)": 50.2, "r²SCAN-D4": 48.1}], "agreement": {"margin": 4.0, "all methods": {"on_each_member's_sign": {"agree": 11, "disagree": 1}, "on_each_pair's_order": {"agree": 62, "disagree": 2, "too_close_to_tell": 2}}, "PW6B95-D3(BJ) against ωB97M-V": {"on_each_member's_sign": {"agree": 11, "disagree": 0, "too_close_to_tell": 1}, "on_each_pair's_order": {"agree": 64, "disagree": 0, "too_close_to_tell": 2}, "mean_difference": -5.94, "mean_absolute_difference_as_percent_of_the_mean_size": 12.0, "mean_absolute_difference_in_changes_between_members_as_percent_of_their_mean_size": 5.3}, "PBE0-D3(BJ) against ωB97M-V": {"on_each_member's_sign": {"agree": 11, "disagree": 0, "too_close_to_tell": 1}, "on_each_pair's_order": {"agree": 64, "disagree": 1, "too_close_to_tell": 1}, "mean_difference": 1.01, "mean_absolute_difference_as_percent_of_the_mean_size": 8.0, "mean_absolute_difference_in_changes_between_members_as_percent_of_their_mean_size": 8.4}, "r²SCAN-D4 against ωB97M-V": {"on_each_member's_sign": {"agree": 11, "disagree": 0, "too_close_to_tell": 1}, "on_each_pair's_order": {"agree": 63, "disagree": 1, "too_close_to_tell": 2}, "mean_difference": -3.32, "mean_absolute_difference_as_percent_of_the_mean_size": 12.9, "mean_absolute_difference_in_changes_between_members_as_percent_of_their_mean_size": 13.2}}}, {"quantity": "the enthalpy of the fastest path's highest saddle over the free reactants at 298 K, in kJ/mol", "methods_and_checks": ["Single points in def2-TZVPD in PySCF, on ωB97X-D3(BJ) structures (or in a few cases ωB97X-V's) that the learned potential OrbMol-v2 proposed, with harmonic thermal terms. Each is one reaction of free molecules in the gas, which was listed by rule, and the pair may react faster in another way. Against measurements on small molecules, ωB97M-V missed three of our five marks. Its reaction enthalpies are off by 7 kJ/mol on average (8%) in 27 cases with no transition metal, which passed, and by 20 (24%) in 14 with one, which missed. Its 16 rates of abstraction are off threefold on average, which passed. Its 12 other rates are off twentyfold, and their changes between like cases by 106%, which missed. The worst are its only two of transition metals: Ti(NMe2)4 with NH3 is ten million times too slow, for no known reason, and Fe(CO)4 with H2, which changes spin, 20,000 times too fast. Its 20 activation energies are off by 7 kJ/mol (42%), which missed. In that order CCSD(T), which lacks that Ti case, is off by 6%, 16%, elevenfold, eightfold and 21%. Four more cases have no calculated rate. Nearly all the rates are of silanes and germanes, and none is of Mo, W, Ru, Rh or Ir, nor of an exchange between centres, a silylation, an addition to an oxo or a transfer of O."], "members": [{"member": "NbH3Cp2 + Al(CH3)3 → NbH2(CH3)Cp2 + AlH(CH3)2 (Cp is cyclopentadienyl, C5H5)", "ωB97M-V": 109.8, "PW6B95-D3(BJ)": 92.9, "PBE0-D3(BJ)": 101.4, "r²SCAN-D4": 102.5}, {"member": "NbH3Cp2 + AlCl3 → NbH2Cp2Cl + AlHCl2 (Cp is cyclopentadienyl, C5H5)", "note": "Its own record has doubts.", "ωB97M-V": -3.0, "PW6B95-D3(BJ)": -15.0, "PBE0-D3(BJ)": -11.2, "r²SCAN-D4": -3.6}, {"member": "NbH3Cp2 + CH3OH → NbH2(CH3O)Cp2 + H2 (Cp is cyclopentadienyl, C5H5)", "ωB97M-V": 149.2, "PW6B95-D3(BJ)": 134.9, "PBE0-D3(BJ)": 147.2, "r²SCAN-D4": 125.5}, {"member": "NbH3Cp2 + HCOOH → NbH2(HCOO)Cp2 + H2 (Cp is cyclopentadienyl, C5H5)", "ωB97M-V": 89.4, "PW6B95-D3(BJ)": 81.3, "PBE0-D3(BJ)": 91.1, "r²SCAN-D4": 80.8}, {"member": "NbH3Cp2 + HCl → NbH2Cp2Cl + H2 (Cp is cyclopentadienyl, C5H5)", "ωB97M-V": 65.5, "PW6B95-D3(BJ)": 54.9, "PBE0-D3(BJ)": 63.7, "r²SCAN-D4": 59.2}, {"member": "NbH3Cp2 + HI → NbH2Cp2I + H2 (Cp is cyclopentadienyl, C5H5)", "ωB97M-V": 41.7, "PW6B95-D3(BJ)": 28.4, "PBE0-D3(BJ)": 34.7, "r²SCAN-D4": 38.2}, {"member": "NbH3Cp2 + Si2H6 → NbH2(SiH3)Cp2 + SiH4 (Cp is cyclopentadienyl, C5H5)", "ωB97M-V": 193.2, "PW6B95-D3(BJ)": 163.3, "PBE0-D3(BJ)": 173.6, "r²SCAN-D4": 179.2}, {"member": "NbH3Cp2 + SiH2Cl2 → NbH2Cp2Cl + SiH3Cl (Cp is cyclopentadienyl, C5H5)", "note": "Its own record has doubts.", "ωB97M-V": 92.7, "PW6B95-D3(BJ)": 71.9, "PBE0-D3(BJ)": 88.2, "r²SCAN-D4": 90.8}, {"member": "NbH3Cp2 + SiH3N(CH3)2 → NbH2(N(CH3)2)Cp2 + SiH4 (Cp is cyclopentadienyl, C5H5)", "ωB97M-V": 150.6, "PW6B95-D3(BJ)": 126.5, "PBE0-D3(BJ)": 145.5, "r²SCAN-D4": 144.3}, {"member": "NbH3Cp2 + SiH4 → NbH2(SiH3)Cp2 + H2 (Cp is cyclopentadienyl, C5H5)", "note": "Its own record has doubts.", "ωB97M-V": 212.0, "PW6B95-D3(BJ)": 192.8, "PBE0-D3(BJ)": 188.0, "r²SCAN-D4": 196.7}, {"member": "NbH3Cp2 + Zn(C2H5)2 → NbH2(C2H5)Cp2 + ZnH(C2H5) (Cp is cyclopentadienyl, C5H5)", "ωB97M-V": 136.4, "PW6B95-D3(BJ)": 116.9, "PBE0-D3(BJ)": 126.9, "r²SCAN-D4": 114.8}], "agreement": {"margin": 4.0, "all methods": {"on_each_member's_sign": {"agree": 10, "disagree": 0, "too_close_to_tell": 1}, "on_each_pair's_order": {"agree": 53, "disagree": 2}}, "PW6B95-D3(BJ) against ωB97M-V": {"on_each_member's_sign": {"agree": 10, "disagree": 0, "too_close_to_tell": 1}, "on_each_pair's_order": {"agree": 53, "disagree": 0, "too_close_to_tell": 2}, "mean_difference": -17.2, "mean_absolute_difference_as_percent_of_the_mean_size": 15.2, "mean_absolute_difference_in_changes_between_members_as_percent_of_their_mean_size": 9.8}, "PBE0-D3(BJ) against ωB97M-V": {"on_each_member's_sign": {"agree": 10, "disagree": 0, "too_close_to_tell": 1}, "on_each_pair's_order": {"agree": 53, "disagree": 0, "too_close_to_tell": 2}, "mean_difference": -8.04, "mean_absolute_difference_as_percent_of_the_mean_size": 7.4, "mean_absolute_difference_in_changes_between_members_as_percent_of_their_mean_size": 11.1}, "r²SCAN-D4 against ωB97M-V": {"on_each_member's_sign": {"agree": 10, "disagree": 0, "too_close_to_tell": 1}, "on_each_pair's_order": {"agree": 53, "disagree": 0, "too_close_to_tell": 2}, "mean_difference": -9.92, "mean_absolute_difference_as_percent_of_the_mean_size": 8.8, "mean_absolute_difference_in_changes_between_members_as_percent_of_their_mean_size": 11.8}}}]}